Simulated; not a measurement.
{"formula": "Na8TiP4", "space_group": "Fd-3m", "property": "orbital make-up of the electronic states", "method": {"name": "r²SCAN, with Löwdin's projections of the states", "program": "our DFT code", "known_error": "In our tests on 61 crystals, our DFT code and VASP agreed within 0.05 eV on a centre and 1 point on a share nine times in ten, but another choice of orbitals often changes a share by 10 to 60% of itself, and typically moves a centre by 0.1 eV, or by 0.3 for an early metal's d and 0.7 for a metal's p."}, "notes": ["Our DFT code projects the states on free atoms' orbitals, made orthogonal by Löwdin's method, and our own script averages over energy, so counts and shares are approximate.", "A shell's centre is the mean energy of the middle 80% of its filled states, over all its element's atoms, and its marks are the means around their 10% and 90% points. Its count includes its share of the bonds, so a formally empty shell has one too.", "Energies are from the valence-band top, and states are counted down to −17 eV. A shell may have gaps between its marks, so its centre is a mean and needn't be a level. Weight in a distant band can pull a mark far out, and the centre too.", "The shares of the highest filled and the lowest empty state are means over any states that are degenerate with them. Those within 0.3 eV can differ, since a flatter band nearby can outweigh that state.", "The remaining notes are on the crystal's structure and ground state.", "The gap in r²SCAN is typically 20 to 30% too narrow, by our tests."], "caution": "Some of these results are doubtful; see the notes after them.", "values": {"filled_shells": {"Ti 3d": {"electrons_per_atom": 2.8, "centre_eV": -1.43, "lower_mark_eV": null, "upper_mark_eV": -0.9}, "P 3p": {"electrons_per_atom": 4.6, "centre_eV": -1.23, "lower_mark_eV": -2.3, "upper_mark_eV": -0.3}}, "shares_within_0.3_eV_of_the_valence_band_top_percent": {"P 3p": 91, "Ti 3d": 3, "the rest": 6}, "shares_within_0.3_eV_of_the_conduction_band_bottom_percent": {"Ti 3d": 53, "P 3p": 4, "the rest": 42}, "shares_of_the_highest_filled_state_percent": {"P 3p": 97, "the rest": 3}, "shares_of_the_lowest_empty_state_percent": {"Ti 3d": 50, "P 3p": 2, "the rest": 48}}, "structure": {"origin_choice": 2, "cell": {"a": 13.389}, "sites": [["Na", "16c", 0, 0, 0], ["Na", "48f", 0.4044, 0.125, 0.125], ["Ti", "8a", 0.125, 0.125, 0.125], ["P", "32e", 0.229, 0.229, 0.229]], "relaxed_in": "r²SCAN", "starting_structure": "a guess, made by putting other elements into another crystal's structure, and relaxing or resizing it with learned potentials"}, "ground_state": {"method": "r²SCAN", "program": "our DFT code", "energy_above_hull_meV_per_atom": 0, "magnetic_order": "none"}, "notes_on_the_results": {"notes": ["Part of Ti 3d lies far down, among the s bands, which pull its lower mark down to −4.3 eV, so that isn't given as a value.", "The rest of the states lies in shells that aren't named, such as most elements' outer s, or in no orbital, as between the atoms. At the conduction-band bottom it is so large that the named shells are a poor description. Most metals' empty p shells aren't projected on, so their neighbours' counts and shares take in part of that weight."]}, "run_times": {"this_property": ["Our DFT code, r²SCAN single point with density of states (26 atoms, 4×4×4 k-mesh, 7×7×7 k-mesh for the density of states): 30 s on 16 vCPUs (Intel Xeon)."]}}